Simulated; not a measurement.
{"series": "Wet etching by H₃O⁺ (hydrolysis), with 3 further water molecules: Si–SiH₃, with F or SiH₃ on the centre", "what_changes": "the number of SiH₃ groups on the centre", "about": "These values are gathered from the members' own records, and the series may have further members that aren't given here. A pair of members is compared in the methods that have both. The methods disagree on it if two put it in opposite orders, each by more than any stated margin, and it's otherwise too close to tell if one is within that margin. Signs are counted likewise. A percentage is null where the mean size is within the margin. Agreement between methods doesn't show that they're right.", "quantities": [{"quantity": "the free-energy barrier at 25 °C, in kJ/mol, as the largest rise from the separate reactants, their complex or an intermediate", "methods_and_checks": ["Each cluster is a free molecule, whose name gives the bond that breaks after a dash, or as atoms 1 and 2 of its SMILES, and one step's rate isn't a film's etch rate. The functionals' values are def2-TZVPD single points by PySCF 2.15.1, in SMD water unless another continuum is named, on B3LYP-D4's structures, which a learned potential proposed, and with B3LYP-D4's vibrations. Any CCSD(T) is Psi4 1.11's DLPNO, with MP2's correction to the basis limit and ωB97M-V's solvation. The separate reactants are the cluster alone, and the etchant with its waters, each at 1 mol/L but for water, which is pure. Every method's barrier is along the path whose top is the lowest found by ωB97M-V, though it may start from a minimum beside that path, and every method's highest free energy is on that same path, which needn't be the lowest by the other methods. These calculations missed their check against measurements. ωB97M-V's barriers are 13 kJ/mol (17%) off on average for molecules in water, and order 49 of 53 clearly different pairs rightly, but its differences are about as far off as the measured ones are large. Against films' etch rates it's 27 kJ/mol (30%) off for Si, Ge and their compounds, and 44 (54%) too low for metals' oxides. It orders only 24 of 35 clear pairs of films rightly, and wrongly makes nitride faster than silica in dilute HF, and Ge slower than Si in H₂O₂.", "H₃O⁺ has to stay beside the bond, and one of its own few waters attacks, so its barrier is probably higher than in a bath. ", "Water's own path also runs in such a bath, so a barrier above water's doesn't mean that this etchant slows the step."], "members": [{"member": "SiF₃–SiH₃", "note": "Associative.", "PBE0-D3(BJ)": 167.7, "r²SCAN-D4": 157.9, "LC-ωPBE-D3(BJ)": 184.6, "CCSD(T)": 185.0, "ωB97M-V in C-PCM": 202.8}, {"member": "Si(SiH₃)F₂–SiH₃", "note": "Direct.", "PBE0-D3(BJ)": 152.2, "r²SCAN-D4": 146.8, "LC-ωPBE-D3(BJ)": 167.6, "CCSD(T)": 165.4, "ωB97M-V in C-PCM": 174.9}, {"member": "Si(SiH₃)₂F–SiH₃", "note": "Associative. Its record lists a doubt.", "PBE0-D3(BJ)": 163.7, "r²SCAN-D4": 161.7, "LC-ωPBE-D3(BJ)": 177.4, "CCSD(T)": 184.7, "ωB97M-V in C-PCM": 198.3}, {"member": "Si(SiH₃)₃–SiH₃", "note": "Dissociative.", "ωB97M-V": 212.4, "PBE0-D3(BJ)": 208.3, "r²SCAN-D4": 202.2, "LC-ωPBE-D3(BJ)": 216.9, "ωB97M-V in C-PCM": 207.9}]}, {"quantity": "the path's highest free energy above the separate reactants at 25 °C, in kJ/mol", "methods_and_checks": ["Each cluster is a free molecule, whose name gives the bond that breaks after a dash, or as atoms 1 and 2 of its SMILES, and one step's rate isn't a film's etch rate. The functionals' values are def2-TZVPD single points by PySCF 2.15.1, in SMD water unless another continuum is named, on B3LYP-D4's structures, which a learned potential proposed, and with B3LYP-D4's vibrations. Any CCSD(T) is Psi4 1.11's DLPNO, with MP2's correction to the basis limit and ωB97M-V's solvation. The separate reactants are the cluster alone, and the etchant with its waters, each at 1 mol/L but for water, which is pure. Every method's barrier is along the path whose top is the lowest found by ωB97M-V, though it may start from a minimum beside that path, and every method's highest free energy is on that same path, which needn't be the lowest by the other methods. These calculations missed their check against measurements. ωB97M-V's barriers are 13 kJ/mol (17%) off on average for molecules in water, and order 49 of 53 clearly different pairs rightly, but its differences are about as far off as the measured ones are large. Against films' etch rates it's 27 kJ/mol (30%) off for Si, Ge and their compounds, and 44 (54%) too low for metals' oxides. It orders only 24 of 35 clear pairs of films rightly, and wrongly makes nitride faster than silica in dilute HF, and Ge slower than Si in H₂O₂.", "H₃O⁺ has to stay beside the bond, and one of its own few waters attacks, so its barrier is probably higher than in a bath. ", "Water's own path also runs in such a bath, so a barrier above water's doesn't mean that this etchant slows the step."], "members": [{"member": "SiF₃–SiH₃", "PBE0-D3(BJ)": 167.7, "r²SCAN-D4": 157.9, "LC-ωPBE-D3(BJ)": 184.6, "CCSD(T)": 185.0, "ωB97M-V in C-PCM": 202.8}, {"member": "Si(SiH₃)F₂–SiH₃", "PBE0-D3(BJ)": 152.2, "r²SCAN-D4": 146.8, "LC-ωPBE-D3(BJ)": 167.6, "CCSD(T)": 165.4, "ωB97M-V in C-PCM": 174.9}, {"member": "Si(SiH₃)₂F–SiH₃", "PBE0-D3(BJ)": 163.7, "r²SCAN-D4": 161.7, "LC-ωPBE-D3(BJ)": 177.4, "CCSD(T)": 184.7, "ωB97M-V in C-PCM": 198.3}, {"member": "Si(SiH₃)₃–SiH₃", "ωB97M-V": 212.4, "PBE0-D3(BJ)": 208.3, "r²SCAN-D4": 202.2, "LC-ωPBE-D3(BJ)": 216.9, "ωB97M-V in C-PCM": 207.9}]}]}